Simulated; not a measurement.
{"property": "segregation of a dopant, solute or vacancy to a planar fault", "host": "Al", "host_structure": "fcc", "fault": "intrinsic stacking fault on (1 1 1)", "guest": "interstitial H", "series": ["Interstitials at the intrinsic stacking fault on (1 1 1) in fcc Al"], "definition": "A segregation energy is that of the cell with the guest at a site, less that with it at the reference, 9.8 Å from the fault's middle. A negative one means that the fault binds the guest.", "method": "r²SCAN in VASP 6.6.1, with plane waves and PAW, in a fixed periodic cell of 132 sites, in which the faults lie 25 Å apart and the guest 9.8 Å from its images. The learned potential PET-MAD, which knows no charge, relaxed 11 starts, in the empty spheres near the fault and far from it. r²SCAN relaxed every atom from 6 starts, among them the potential's lowest forms, with no shake to break a start's symmetry. It took the PAW files Al and H, and our own optimiser moved the atoms. Any Bader charges are critic2's, on VASP's grid, and any moments are within the PAW spheres. The plane waves had a cutoff of 350 eV, with Gaussian smearing of 0.2 eV, and energies are taken to zero width. It was relaxed on 4×4×1 k-points, and its energy is on 10×10×3. Each final structure was run with and without spin, on the coarser mesh, and the lower state kept. PBEsol and RPBE repeated the main sites as single points on r²SCAN's structures, at 350 and 350 eV. The structures were scaled by 1.007 for PBEsol and 1.018 for RPBE, which brings the pure host to that functional's own volume. There is no spin–orbit coupling, and no vibration or temperature. Neighbours are listed out to 3.44 Å, or to 1.22 times the nearest one's distance if that is more. The clean fault's and the perfect crystal's values are from smaller cells, with their own meshes and cutoffs.", "known_errors": "These segregation energies haven't been checked against measurements. Wider or longer cells, or denser k-meshes, moved the energies of ten substitutional solutes in nonmagnetic elemental metals by 0.005 eV (5%) on average, and at most by 0.02. Larger cells weren't tried in compounds. A search with three times the starts and no symmetry changed one of 13 cases drawn at random, none of them an interstitial, by over 0.01 eV. That was Ni in TiN, by 0.06, which can leave its site in several directions. A metal's expansion is an estimate, corrected by the finer mesh's stress and a guessed stiffness, and can differ by 0.05 Å from its relaxed structure's. Any checks and tests that are quoted were made in another program, our DFT code, on like cells. On six nonmagnetic solutes in metals, the two programs' segregation energies differed on average by 0.005 eV (6%) in r²SCAN, and 0.006 (9%) in PBEsol and RPBE.", "segregation_energy_on_the_lowest_site_found_in_the_fault's_own_layers_eV": {"r2SCAN": -0.036, "PBEsol": -0.059, "RPBE": -0.03}, "agreement": "The methods agree on the sign. They span 0.029, or 70% of their mean size.", "lowest_site_near_the_fault": {"height_ang": 4.07, "segregation_energy_eV": {"r2SCAN": -0.042, "PBEsol": -0.031, "RPBE": -0.03}}, "sites": [{"height_ang": 0.0, "segregation_energy_eV": {"r2SCAN": 0.021}, "r2SCAN": {"neighbours_ang": "1 Al at 2.043, 2 Al at 2.048, 3 Al at 2.062, 1 Al at 3.434", "bader_charge_e": -1.4, "segregation_on_the_coarser_mesh_eV": 0.003}}, {"height_ang": 1.86, "segregation_energy_eV": {"r2SCAN": -0.036, "PBEsol": -0.059, "RPBE": -0.03}, "r2SCAN": {"neighbours_ang": "3 Al at 1.855, 3 Al at 2.328, 3 Al at 3.319, 3 Al at 3.434", "bader_charge_e": -1.2, "segregation_on_the_coarser_mesh_eV": -0.017}}, {"height_ang": -2.87, "segregation_energy_eV": {"r2SCAN": -0.022}, "r2SCAN": {"neighbours_ang": "1 Al at 1.849, 3 Al at 1.854, 6 Al at 3.291, 3 Al at 3.296, 3 Al at 3.327", "bader_charge_e": -1.2, "segregation_on_the_coarser_mesh_eV": -0.018}}, {"height_ang": 4.07, "segregation_energy_eV": {"r2SCAN": -0.042, "PBEsol": -0.031, "RPBE": -0.03}, "r2SCAN": {"neighbours_ang": "1 Al at 1.834, 3 Al at 1.850, 6 Al at 3.287, 3 Al at 3.294, 3 Al at 3.332", "bader_charge_e": -1.2, "segregation_on_the_coarser_mesh_eV": -0.031}}, {"height_ang": 9.81, "role": "the reference", "stands_at_eV": 0.0, "r2SCAN": {"neighbours_ang": "4 Al at 1.847, 3 Al at 3.290, 9 Al at 3.302", "bader_charge_e": -1.2}}, {"height_ang": -11.54, "segregation_energy_eV": {"r2SCAN": 0.099}, "r2SCAN": {"neighbours_ang": "6 Al at 2.035", "bader_charge_e": -1.5, "segregation_on_the_coarser_mesh_eV": 0.113}}], "relaxation_volume_at_the_reference_from_the_cell's_pressure_r2SCAN_ang3": 4.0, "clean_fault_r2SCAN": {"energy_mJ_per_m2": 161, "expansion_along_the_normal_ang": 0.05, "volume_for_each_site_ang3": 15.9}, "perfect_crystal_r2SCAN": {"space_group": "Fm-3m (225)", "unstrained_cell_to_which_the_indices_refer": {"a_ang": 3.989, "b_ang": 3.989, "c_ang": 3.989, "alpha": 90.0, "beta": 90.0, "gamma": 90.0}, "bulk_modulus_at_fixed_shape_and_sites_GPa": 93}, "structures_r2SCAN": {"about": "The atoms are those nearest the guest, in Å from it, with z along the fault's normal.", "cell_ang": [[8.462, -4.885, 0.0], [0.0, 9.771, 0.0], [0.0, 0.0, 25.387]], "at_a_height_of_1.86_ang": ["H 0.000 0.000 0.000", "Al -1.474 -0.851 -0.738", "Al 1.474 -0.851 -0.738", "Al 0.000 1.702 -0.738", "Al 1.432 0.826 1.639", "Al 0.000 -1.653 1.639", "Al -1.432 0.826 1.639", "Al 2.810 1.623 -0.694", "Al 0.000 -3.245 -0.694", "Al -2.810 1.623 -0.694", "Al 1.411 0.814 -3.024", "Al 0.000 -1.629 -3.024", "Al -1.411 0.814 -3.024", "Al -2.816 -1.626 1.614", "Al 2.816 -1.626 1.614", "Al 0.000 3.252 1.614", "Al 0.000 0.000 3.923", "Al 2.839 -3.272 -0.700", "Al -1.414 4.094 -0.700", "Al -2.838 -1.639 -3.043", "Al 2.838 -1.639 -3.043", "Al 0.000 3.277 -3.043", "Al 1.411 -4.077 1.623", "Al -2.826 3.260 1.623", "Al 1.411 2.446 3.923", "Al 2.824 -0.001 3.923", "Al -1.412 -2.445 3.923", "Al 1.412 -2.445 3.923", "Al -2.824 -0.001 3.923", "Al -1.411 2.446 3.923"], "at_the_reference": ["H 0.000 0.000 0.000", "Al -1.507 -0.870 0.616", "Al 0.000 1.740 0.616", "Al 1.507 -0.870 0.616", "Al 0.000 0.000 -1.850", "Al 2.805 1.620 0.577", "Al 0.000 -3.239 0.577", "Al -2.805 1.620 0.577", "Al 1.405 2.439 -1.726", "Al 2.815 -0.003 -1.726", "Al -1.410 -2.436 -1.726", "Al 1.410 -2.436 -1.726", "Al -2.815 -0.003 -1.726", "Al -1.405 2.439 -1.726", "Al -1.407 0.813 2.876", "Al 0.000 -1.625 2.876", "Al 1.407 0.813 2.876", "Al -1.412 4.102 0.579", "Al 2.846 -3.274 0.579", "Al -2.842 -1.641 2.904", "Al 2.842 -1.641 2.904", "Al 0.000 3.282 2.904", "Al -1.420 0.820 -4.069", "Al 0.000 -1.640 -4.069", "Al 1.420 0.820 -4.069", "Al 4.223 2.438 -1.728", "Al 0.000 -4.876 -1.728", "Al -4.223 2.438 -1.728", "Al 4.224 0.807 2.888", "Al -2.811 3.254 2.888"]}, "run_times": ["r²SCAN relaxation of the perfect crystal, in VASP (1 atoms): 258 s on 16 vCPUs (AMD EPYC).", "r²SCAN relaxation of a fault, with single points of it and of the perfect crystal, in VASP (11 atoms): 968 s on 32 vCPUs (AMD EPYC).", "a search of a guest's sites and forms on the learned potential PET-MAD (132 atoms): 42 s on 16 vCPUs (Intel Xeon).", "r²SCAN runs of the wide cell without a guest, in VASP, 2 runs (132 atoms): 2,485 to 4,060 s each on 32 vCPUs (AMD EPYC).", "r²SCAN relaxation and single point of a guest at one site, in VASP, 6 runs (133 atoms): 2,257 to 8,823 s each on 32 vCPUs (AMD EPYC, Intel Xeon).", "PBEsol search for the perfect crystal's volume, in VASP (1 atoms): 50 s on 16 vCPUs (AMD EPYC).", "PBEsol single points on r²SCAN's structures, in VASP, 3 runs (133 atoms): 1,715 to 3,466 s each on 32 vCPUs (AMD EPYC, Intel Xeon).", "RPBE search for the perfect crystal's volume, in VASP (1 atoms): 55 s on 16 vCPUs (AMD EPYC).", "RPBE single points on r²SCAN's structures, in VASP, 3 runs (133 atoms): 1,027 to 1,590 s each on 32 vCPUs (AMD EPYC, Intel Xeon)."]}